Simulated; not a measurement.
{"formula": "ScMn2Sn2", "space_group": "I4/mmm", "property": "magnetic ground state among collinear orders", "method": {"name": "r²SCAN", "program": "dft", "known_error": "On metals of V to Ni other than oxides and halides in our tests, it told rightly whether a magnet has a net moment or is an antiferromagnet in 82 of 96, made strong magnets' net moments 14% too large on average, and gave moments to 13 of 22 that have no magnetic order. Its competing phases and elements may have used any of our builds. Put on one zero, their energies agreed within 0.13 meV per atom in nine of ten, but about one magnetic run in fifty ended in another state."}, "notes": ["The moments are spins alone, and a site's is that within a sphere whose radius is about 0.4 of its atom's shortest bond.", "The values with spin–orbit coupling rest on a further run, with no atom moved and the spins started along c. All the others leave it out.", "Moments that are too large can reverse the polarisation's sign, as they do in iron.", "In our tests r²SCAN made most magnetic metals' net moments too large, a few by over half. A weak moment can be several times too large, and even a large one may not be real.", "r²SCAN's large moments on Mn made several metals' volumes over 5% too large in our tests."], "caution": "Some of these results are doubtful; see the notes after them.", "values": {"magnetic_order": "ferromagnetic", "kind_of_order_is_decided_in_this_method": true, "net_moment_μB_per_formula_unit": 7.68, "magnetisation_T": 0.84, "site_moments_μB": {"Sc": -0.08, "Mn": 3.92, "Sn": -0.08}, "spin_polarisation_at_fermi_level_percent": -45, "with_spin_orbit": {"sizes_of_spin_moments_μB": {"Mn": 3.91}, "net_spin_moment_μB_per_formula_unit": 7.63}, "without_it_on_the_same_k_points": {"sizes_of_spin_moments_μB": {"Mn": 3.91}, "net_spin_moment_μB_per_formula_unit": 7.63}, "list_of_orders": [{"order": "parallel spins", "energy_meV_per_magnetic_atom": 0}, {"order": "spins opposed in half of the Mn–Mn pairs at 2.94 Å and half at 6.17 Å", "energy_meV_per_magnetic_atom": 10.7}, {"order": "spins opposed in none of the Mn–Mn pairs at 2.94 Å and half at 6.17 Å", "energy_meV_per_magnetic_atom": 17.3}, {"order": "spins opposed in 1/4 of the Mn–Mn pairs at 2.94 Å and none at 6.17 Å", "energy_meV_per_magnetic_atom": 21}, {"order": "spins opposed in all of the Mn–Mn pairs at 2.94 Å and none at 6.17 Å", "energy_meV_per_magnetic_atom": 43}]}, "structure": {"cell": {"a": 4.157, "c": 12.336}, "sites": [["Sc", "2a", 0, 0, 0], ["Mn", "4d", 0, 0.5, 0.25], ["Sn", "4e", 0, 0, 0.3897]], "relaxed_in": "r²SCAN", "starting_structure": "a guess, made by putting other elements into a known structure and scaling its cell"}, "ground_state": {"method": "r²SCAN", "program": "dft", "energy_above_hull_meV_per_atom": 163}, "notes_on_the_results": {"notes": ["By their coarse meshes of k-points, the list's energies can be several meV off.", "The polarisation is averaged over about 0.1 eV, and is negative since it favours the minority spin.", "This is the lowest state found from 15 collinear starts. The list's distances and energies, per Mn, are from rougher runs with fewer k-points, on the structure relaxed from parallel spins. With the two compared states relaxed and with the full k-points, the best other state lies 6.2 meV per Mn higher. The best other state turns over less often than the simplest orders do, as with two layers up and two down, or unevenly, as with one spin in four. Against parallel spins, the lowest of the simplest lies at +29 meV per Mn with the full k-points. The list leaves out further states, from +32 up."]}}